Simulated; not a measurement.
{"formula": "Ba3CaRuO6", "space_group": "R-3c", "property": "lattice thermal conductivity", "of": {"temperature_K": 300}, "method": {"name": "harmonic phonons by finite displacements in r²SCAN", "program": "Our DFT code for the forces and phonopy 4.13 for the interpolation, with our own scripts for the force constants and sums", "known_error": "In our tests of r²SCAN, 11 of 136 crystals with a measured structure had an imaginary mode, and in 7 crystals whose lowest mode was at 20i to 73i cm⁻¹, VASP's lay within 9 cm⁻¹ of it."}, "notes": ["Wavevectors q are in the reciprocal axes of the conventional cell.", "The remaining notes are on the crystal's structure and ground state.", "r²SCAN can choose the wrong magnetic order, or give one to a crystal that really has none."], "caution": "The crystal's structure or ground state is in some doubt; see the notes after the results.", "values": {"conductivity_W_per_m_K": null}, "structure": {"cell": {"a": 10.308, "c": 11.613}, "sites": [["Ba", "18e", 0.361, 0, 0.25], ["Ca", "6a", 0, 0, 0.25], ["Ru", "6b", 0, 0, 0], ["O", "36f", 0.0198, 0.1686, 0.3956]], "relaxed_in": "r²SCAN", "starting_structure": "a guess, made by putting other elements into another crystal's structure, and relaxing or resizing it with learned potentials"}, "ground_state": {"method": "r²SCAN", "program": "our DFT code", "energy_above_hull_meV_per_atom": 0, "magnetic_order": "antiferromagnetic"}, "notes_on_the_results": {"notes": ["No conductivity was calculated, since the Boltzmann equation needs every phonon to be real.", "There are imaginary modes at 4 of the 4 wavevectors that were calculated. The lowest calculated mode is 255i cm⁻¹ at q = (0, 1/2, 1). It has 93% of its kinetic energy on O. O moves furthest. So the crystal, as calculated, would distort at 0 K.", "The remaining notes are on the crystal's structure and ground state.", "Without a U, the gap in r²SCAN of a compound with moments on an open d shell can be several times too narrow.", "The ground state leaves out spin–orbit coupling, which is strong on Ru, and can change or remove the moments, and with them the order and any gap."]}, "run_times": {"this_property": ["Our DFT code, r²SCAN single point, 57 runs (spin-polarised): from 21 s (22 atoms, 160 k-points) to 3.4 min (44 atoms, 80 k-points) on 16 vCPUs (AMD EPYC), summing to 2.4 h.", "Our DFT code, PBEsol+U single point, 4 runs (22 atoms, spin-polarised): from 14 s to 30 s (both of those: 32 k-points) on 4 vCPUs (Intel Xeon), summing to 81 s.", "Our DFT code, PBEsol+U single point (22 atoms, 128 k-points, spin-polarised): 11 s on 16 vCPUs (AMD EPYC).", "Our DFT code, PBEsol+U search for the lowest filling of the orbitals, 2 runs (22 atoms, 2×2×2 k-mesh, spin-polarised, light settings): 15 s to 2.1 min each on 4 vCPUs (Intel Xeon).", "Our DFT code, PBEsol+U relaxation (22 atoms, 32 k-points, spin-polarised, 6 steps): 15 s on 16 vCPUs (AMD EPYC).", "Our DFT code, PBEsol+U single point with band energies, 2 runs (22 atoms, 128 k-points, spin-polarised): 12 s (bands at 32 k-points) and 15 s (bands at 10 k-points) on 16 vCPUs (AMD EPYC).", "Our DFT code, PBEsol+U DFPT permittivity and Born charges with their ground state (22 atoms, 80 k-points, further k-points of its own for the field's response, spin-polarised): 90 s on 16 vCPUs (AMD EPYC).", "phonopy, phonon spectrum and thermal properties from given force constants (22 atoms): 4 s on 4 vCPUs (AMD EPYC).", "phonopy, phonon density of states from given force constants (22 atoms): 3 s on 4 vCPUs (AMD EPYC).", "Together these used 40 vCPU-hours."]}}